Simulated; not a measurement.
{"material": "amorphous Al₄₄Si₄₂Y₁₄ oxide", "family": "silicate, aluminate and oxynitride glasses", "design": {"Al": 44, "Mg": 0, "Sr": 0, "La": 0, "Y": 14, "Sc": 0, "Ta": 0, "Ti": 0, "nitrogen": 0}, "nominal_atomic_percent": {"Al": 16.24, "Si": 15.5, "Y": 5.17, "O": 63.1}, "method": "One small cell of this glass, which a learned potential quenched from the melt. r²SCAN in the DFT code relaxed the atoms without spin, in a cell whose volume the potential had set, and HSE06 was run on the result. A gap lies between a cell's highest filled and lowest empty levels at Γ, so tail and defect states count. The formation energy is from the elements' crystals and O₂ and N₂ molecules, with no correction. The quench is many orders of magnitude faster than any real melt's, and the glass has no hydrogen or pores, so a deposited film may be denser or lighter. This composition may crystallise or unmix when it is really melted.", "check_against_measurements": "None of these values has been checked against measurements.", "atoms_in_the_cell": {"Al": 14, "O": 51, "Si": 12, "Y": 4}, "shows_crystalline_order": false, "formation_energy_ev_per_atom": -3.11, "r2scan_gap_ev": 4.099, "hse06_gap_ev": 5.199, "relaxation": {"converged": true, "steps": 5, "energy_change_ev": -0.077, "largest_force_left_ev_per_angstrom": 0.05}, "structure_from_the_learned_potential": {"cubic_cell_side_angstrom": 10.21, "positions_angstrom": {"Al": [[9.969, 4.085, 0.749], [4.561, 6.963, 5.187], [7.126, 0.466, 2.611], [0.533, 9.513, 0.322], [10.041, 1.585, 2.705], [9.775, 5.745, 6.56], [8.198, 1.953, 0.284], [2.377, 3.144, 0.954], [7.073, 3.311, 3.002], [5.585, 7.13, 9.68], [9.883, 1.232, 8.076], [2.103, 9.938, 3.032], [2.384, 8.285, 5.524], [3.507, 0.523, 9.735]], "O": [[5.551, 5.781, 6.002], [2.478, 3.963, 4.048], [5.879, 5.333, 9.583], [5.005, 9.999, 10.145], [3.566, 1.378, 8.204], [7.283, 4.628, 4.175], [9.976, 10.034, 6.94], [8.44, 2.55, 2.04], [5.372, 7.354, 1.214], [7.327, 0.417, 0.816], [6.981, 0.355, 8.449], [2.942, 2.243, 5.915], [9.153, 7.536, 3.04], [10.13, 8.564, 9.096], [9.647, 0.869, 9.821], [2.358, 9.285, 9.65], [3.035, 1.175, 3.706], [8.075, 5.211, 6.658], [6.366, 4.461, 1.848], [1.054, 2.169, 7.764], [2.804, 4.054, 7.938], [9.39, 5.608, 1.453], [0.632, 1.959, 4.272], [8.818, 3.469, 9.752], [3.963, 3.975, 0.841], [3.413, 8.919, 2.464], [9.766, 7.52, 6.548], [2.228, 6.494, 9.12], [6.941, 8.244, 9.611], [0.415, 5.212, 5.174], [8.456, 2.01, 7.337], [6.241, 1.816, 3.42], [1.898, 8.335, 7.294], [6.03, 9.324, 2.951], [2.776, 1.531, 0.657], [0.318, 5.191, 7.972], [4.335, 7.736, 8.591], [2.75, 6.5, 5.126], [0.696, 7.959, 1.171], [0.725, 2.987, 1.796], [8.725, 0.354, 3.312], [6.335, 2.819, 10.039], [5.999, 2.133, 6.645], [7.484, 7.111, 4.834], [1.386, 4.303, 10.146], [4.1, 8.69, 5.514], [1.345, 6.109, 2.907], [5.066, 7.002, 3.534], [1.325, 9.099, 4.445], [7.134, 10.188, 5.762], [0.805, 0.227, 1.926]], "Si": [[2.769, 7.953, 8.759], [0.191, 8.615, 7.564], [4.855, 8.256, 2.478], [1.709, 5.012, 8.712], [5.515, 4.108, 0.481], [7.16, 1.039, 6.983], [7.07, 5.68, 5.438], [6.54, 9.787, 9.793], [1.733, 5.406, 4.307], [0.099, 6.849, 2.115], [2.598, 2.45, 7.524], [2.163, 2.383, 4.457]], "Y": [[7.223, 6.481, 2.601], [4.993, 0.767, 5.036], [8.951, 8.962, 4.788], [7.178, 3.767, 8.158]]}}, "structure_relaxed_by_dft": {"cubic_cell_side_angstrom": 10.21, "positions_angstrom": {"Al": [[9.98, 4.088, 0.751], [4.559, 6.963, 5.194], [7.114, 0.461, 2.607], [0.546, 9.502, 0.321], [10.035, 1.592, 2.71], [9.782, 5.743, 6.558], [8.199, 1.934, 0.277], [2.379, 3.143, 0.954], [7.074, 3.305, 2.994], [5.56, 7.14, 9.684], [9.883, 1.245, 8.063], [2.096, 9.928, 3.021], [2.378, 8.287, 5.52], [3.517, 0.535, 9.738]], "O": [[5.562, 5.776, 6.004], [2.458, 3.951, 4.04], [5.869, 5.337, 9.582], [5.001, 9.985, 10.151], [3.584, 1.38, 8.205], [7.289, 4.633, 4.175], [9.949, 10.027, 6.936], [8.433, 2.533, 2.032], [5.38, 7.372, 1.221], [7.325, 0.399, 0.808], [6.97, 0.377, 8.449], [2.939, 2.248, 5.913], [9.175, 7.545, 3.031], [10.121, 8.556, 9.104], [9.641, 0.872, 9.809], [2.358, 9.297, 9.647], [3.028, 1.176, 3.709], [8.072, 5.216, 6.655], [6.385, 4.465, 1.839], [1.067, 2.164, 7.782], [2.811, 4.05, 7.945], [9.405, 5.621, 1.442], [0.618, 1.953, 4.281], [8.824, 3.461, 9.754], [3.965, 3.977, 0.847], [3.409, 8.904, 2.491], [9.767, 7.52, 6.542], [2.226, 6.489, 9.117], [6.931, 8.233, 9.568], [0.405, 5.216, 5.163], [8.444, 2.026, 7.342], [6.231, 1.815, 3.417], [1.886, 8.346, 7.291], [6.021, 9.328, 2.969], [2.775, 1.535, 0.656], [0.324, 5.175, 7.964], [4.324, 7.755, 8.582], [2.746, 6.502, 5.119], [0.741, 7.955, 1.176], [0.727, 2.991, 1.808], [8.716, 0.348, 3.314], [6.328, 2.83, 10.026], [6.001, 2.129, 6.635], [7.502, 7.11, 4.828], [1.385, 4.29, 10.137], [4.093, 8.682, 5.524], [1.351, 6.105, 2.897], [5.092, 7.001, 3.551], [1.311, 9.098, 4.444], [7.133, 10.186, 5.776], [0.788, 0.222, 1.93]], "Si": [[2.753, 7.963, 8.757], [0.172, 8.61, 7.574], [4.85, 8.248, 2.494], [1.715, 5.005, 8.713], [5.512, 4.111, 0.484], [7.161, 1.047, 6.984], [7.075, 5.688, 5.438], [6.527, 9.779, 9.775], [1.726, 5.4, 4.296], [0.118, 6.854, 2.103], [2.607, 2.45, 7.527], [2.149, 2.372, 4.464]], "Y": [[7.255, 6.478, 2.613], [4.987, 0.777, 5.045], [8.979, 8.975, 4.796], [7.199, 3.787, 8.201]]}}, "run_times": ["a learned potential's quench at 7 K/ps in LAMMPS, 4 melts to a run, 4 runs (401 atoms): 3,879 to 4,939 s each on 4 vCPUs (AMD EPYC).", "a learned potential's quench of 6 small cells in LAMMPS (76 atoms): 242 s on 4 vCPUs (AMD EPYC).", "r²SCAN relaxation, 6 runs (76 to 81 atoms): 20 to 42 s each on 16 vCPUs (AMD EPYC, Intel Xeon).", "r²SCAN single point, 6 runs (76 to 81 atoms): 5 to 8 s each on 16 vCPUs (AMD EPYC, Intel Xeon).", "HSE06 single point, 6 runs (76 to 81 atoms): 11 to 16 s each on 16 vCPUs (AMD EPYC, Intel Xeon)."]}